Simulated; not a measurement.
{"series": "Ordered monolayers: R–PO(OH)₂ → RPO₃H* + H*; bare monoclinic HfO₂(-111); 3.44 molecules per nm²", "what_changes": "the tail", "about": "These values are gathered from the members' own records, and the series may have further members that aren't given here. A pair of members is compared in the methods that have both. The methods disagree on it if two put it in opposite orders, each by more than any stated margin, and it's otherwise too close to tell if one is within that margin. Signs are counted likewise. A percentage is null where the mean size is within the margin. Agreement between methods doesn't show that they're right.", "quantities": [{"quantity": "the energy of the equation, per molecule, in eV", "methods_and_checks": ["Plane-wave PAW DFT in VASP 6.6.1, at 0 K with no vibrations. rev-vdW-DF2 relaxed the structures, and r²SCAN+rVV10, optB88-vdW and BEEF-vdW are single points on those. These calculations missed our marks against measured monolayers, as their changes of work function are off by 69 to 87%, mostly too negative, and their energies are unchecked. A second, harder search of 55 random layers found a packing over 0.1 eV lower for 3 of them, by up to 0.3 eV (16%). It moved their changes of work function, which depend strongly on the packing, by about 0.14 eV (12%) on average, and by up to 1.6 eV."], "members": [{"member": "R = 1H,1H,2H,2H-perfluorohexyl", "rev-vdW-DF2": -3.58, "r²SCAN+rVV10": -4.0, "optB88-vdW": -3.99, "BEEF-vdW": -3.11}, {"member": "R = pentafluorophenyl", "rev-vdW-DF2": -3.48, "r²SCAN+rVV10": -3.87, "optB88-vdW": -3.8, "BEEF-vdW": -2.92}, {"member": "R = 1H,1H,2H,2H-perfluorodecyl", "rev-vdW-DF2": -3.68, "r²SCAN+rVV10": -4.17, "optB88-vdW": -4.29, "BEEF-vdW": -3.31}], "agreement": {"margin": 0.1, "all methods": {"on_each_member's_sign": {"agree": 3, "disagree": 0}, "on_each_pair's_order": {"agree": 1, "disagree": 0, "too_close_to_tell": 2}}, "r²SCAN+rVV10 against rev-vdW-DF2": {"on_each_member's_sign": {"agree": 3, "disagree": 0}, "on_each_pair's_order": {"agree": 1, "disagree": 0, "too_close_to_tell": 2}, "mean_difference": -0.433, "mean_absolute_difference_as_percent_of_the_mean_size": 12.1, "mean_absolute_difference_in_changes_between_members_as_percent_of_their_mean_size": 50.0}, "optB88-vdW against rev-vdW-DF2": {"on_each_member's_sign": {"agree": 3, "disagree": 0}, "on_each_pair's_order": {"agree": 1, "disagree": 0, "too_close_to_tell": 2}, "mean_difference": -0.447, "mean_absolute_difference_as_percent_of_the_mean_size": 12.5, "mean_absolute_difference_in_changes_between_members_as_percent_of_their_mean_size": 145.0}, "BEEF-vdW against rev-vdW-DF2": {"on_each_member's_sign": {"agree": 3, "disagree": 0}, "on_each_pair's_order": {"agree": 1, "disagree": 0, "too_close_to_tell": 2}, "mean_difference": 0.467, "mean_absolute_difference_as_percent_of_the_mean_size": 13.0, "mean_absolute_difference_in_changes_between_members_as_percent_of_their_mean_size": 95.0}}}, {"quantity": "the change of work function, in eV", "methods_and_checks": ["Plane-wave PAW DFT in VASP 6.6.1, at 0 K with no vibrations. rev-vdW-DF2 relaxed the structures, and r²SCAN+rVV10, optB88-vdW and BEEF-vdW are single points on those. These calculations missed our marks against measured monolayers, as their changes of work function are off by 69 to 87%, mostly too negative, and their energies are unchecked. A second, harder search of 55 random layers found a packing over 0.1 eV lower for 3 of them, by up to 0.3 eV (16%). It moved their changes of work function, which depend strongly on the packing, by about 0.14 eV (12%) on average, and by up to 1.6 eV."], "members": [{"member": "R = 1H,1H,2H,2H-perfluorohexyl", "rev-vdW-DF2": 0.07, "r²SCAN+rVV10": 0.12, "optB88-vdW": 0.08, "BEEF-vdW": 0.18}, {"member": "R = pentafluorophenyl", "rev-vdW-DF2": -0.02, "r²SCAN+rVV10": -0.01, "optB88-vdW": 0.0, "BEEF-vdW": 0.1}, {"member": "R = 1H,1H,2H,2H-perfluorodecyl", "rev-vdW-DF2": 0.45, "r²SCAN+rVV10": 0.5, "optB88-vdW": 0.46, "BEEF-vdW": 0.56}], "agreement": {"margin": 0.3, "all methods": {"on_each_member's_sign": {"agree": 1, "disagree": 0, "too_close_to_tell": 2}, "on_each_pair's_order": {"agree": 2, "disagree": 0, "too_close_to_tell": 1}}, "r²SCAN+rVV10 against rev-vdW-DF2": {"on_each_member's_sign": {"agree": 1, "disagree": 0, "too_close_to_tell": 2}, "on_each_pair's_order": {"agree": 2, "disagree": 0, "too_close_to_tell": 1}, "mean_difference": 0.0367, "mean_absolute_difference_as_percent_of_the_mean_size": null, "mean_absolute_difference_in_changes_between_members_as_percent_of_their_mean_size": 8.5}, "optB88-vdW against rev-vdW-DF2": {"on_each_member's_sign": {"agree": 1, "disagree": 0, "too_close_to_tell": 2}, "on_each_pair's_order": {"agree": 2, "disagree": 0, "too_close_to_tell": 1}, "mean_difference": 0.0133, "mean_absolute_difference_as_percent_of_the_mean_size": null, "mean_absolute_difference_in_changes_between_members_as_percent_of_their_mean_size": 2.1}, "BEEF-vdW against rev-vdW-DF2": {"on_each_member's_sign": {"agree": 1, "disagree": 0, "too_close_to_tell": 2}, "on_each_pair's_order": {"agree": 2, "disagree": 0, "too_close_to_tell": 1}, "mean_difference": 0.113, "mean_absolute_difference_as_percent_of_the_mean_size": null, "mean_absolute_difference_in_changes_between_members_as_percent_of_their_mean_size": 2.1}}}]}